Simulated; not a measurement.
{"formula": "Y2Ni2Sn3", "space_group": "Cmcm", "property": "Bader charges", "method": {"name": "r²SCAN, with Bader's analysis of the density", "program": "our DFT code", "known_error": "In our tests on over 100 crystals, our DFT code's and VASP's mean charges of an element differed by 0.01 e in the median, and by about 0.3 e at most, in perchlorates, where our DFT code's match a calculation with all the electrons."}, "notes": ["Sites are numbered by element in the order of the structure's list, and are given only where an element's atoms differ by 0.05 e or more.", "A Bader charge is not an oxidation state: in a salt it's usually smaller, and in an alloy it also counts how the atoms share the space.", "Our own script averages the atoms' charges, and gives any maximum of the density on a bond between two like atoms of a non-metal or metalloid to those atoms.", "Electrons between the atoms, as in an electride, count as an atom's unless the density has a maximum there.", "The values leave out spin–orbit coupling."], "structure": {"cell": {"a": 4.387, "b": 19.128, "c": 7.066}, "sites": [["Y", "4c", 0, 0.0397, 0.25], ["Y", "4c", 0, 0.8351, 0.25], ["Ni", "8f", 0, 0.2946, 0.5535], ["Sn", "4c", 0, 0.2164, 0.25], ["Sn", "8f", 0, 0.4253, 0.0455]], "relaxed_in": "r²SCAN", "starting_structure": "a guess, made by putting other elements into a known structure and scaling its cell"}, "values": {"mean_charges_e": {"Y": 1.6, "Ni": -0.51, "Sn": -0.73}, "charges_of_unlike_sites_e": {"Y1": 1.56, "Y2": 1.64, "Sn1": -0.17, "Sn2": -1.0}, "mean_basin_volumes_Å3": {"Y": 16.5, "Ni": 15.9, "Sn": 27.8}}, "ground_state": {"method": "r²SCAN", "program": "our DFT code", "energy_above_hull_meV_per_atom": 62, "magnetic_order": "none"}, "run_times": {"this_property": ["Our DFT code, r²SCAN single point with Bader charges (14 atoms, 360 k-points): 46 s on 16 vCPUs (Intel Xeon)."]}}